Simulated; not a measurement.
{"material": "amorphous Ge₃₆Te₆₄", "family": "chalcogenide glasses", "design": {"Ge": 36, "As": 0, "Sb": 0, "Si": 0, "Ga": 0, "chalcogens": {"Te": 100}}, "nominal_atomic_percent": {"Ge": 36, "Te": 64.0}, "method": "One small cell of this glass, which a learned potential quenched from the melt. r²SCAN-D3 in the DFT code relaxed the atoms without spin, in a cell whose volume the potential had set, and HSE06 was run on the result. A gap lies between a cell's highest filled and lowest empty levels at Γ. The gap without tail states leaves about four orbitals per hundred atoms out of each band. The formation energy is from the elements' crystals, with no correction. The quench is many orders of magnitude faster than any real melt's, and the glass has no hydrogen or pores, so a deposited film may be denser or lighter. This composition may crystallise or unmix when it is really melted. In tests r²SCAN-D3 lowered the potential's resting cells by 20 to 75 meV/atom, so the potential's structures are approximate.", "check_against_measurements": "None of these values has been checked against measurements.", "atoms_in_the_cell": {"Ge": 29, "Te": 52}, "shows_crystalline_order": false, "formation_energy_ev_per_atom": 0.049, "r2scan_gap_ev": 0.323, "r2scan_gap_without_tail_states_ev": 0.916, "hse06_gap_ev": 0.573, "hse06_gap_without_tail_states_ev": 1.253, "relaxation": {"converged": true, "steps": 8, "energy_change_ev": -1.732, "largest_force_left_ev_per_angstrom": 0.051}, "structure_from_the_learned_potential": {"cubic_cell_side_angstrom": 13.917, "positions_angstrom": {"Ge": [[9.121, 9.596, 10.789], [10.061, 8.228, 2.268], [6.668, 1.505, 11.914], [7.544, 12.353, 2.881], [1.361, 6.472, 10.127], [5.146, 5.11, 10.651], [11.557, 2.205, 7.812], [11.526, 6.961, 10.126], [1.633, 11.431, 7.978], [10.974, 11.572, 3.664], [11.333, 13.028, 9.936], [3.326, 8.504, 13.381], [7.001, 8.47, 11.745], [13.518, 3.435, 2.013], [6.365, 7.59, 1.468], [0.755, 1.59, 10.298], [12.816, 2.817, 11.512], [1.005, 8.997, 10.692], [0.864, 12.271, 4.142], [7.832, 1.607, 1.253], [1.92, 9.341, 6.492], [10.017, 5.214, 5.536], [4.139, 1.706, 3.12], [4.762, 12.669, 5.04], [3.119, 2.289, 9.902], [8.188, 6.747, 8.701], [10.831, 1.576, 4.108], [6.717, 3.907, 3.913], [2.889, 5.164, 3.172]], "Te": [[4.83, 11.233, 2.822], [13.388, 2.094, 4.282], [13.842, 0.89, 7.918], [10.563, 1.953, 10.25], [4.28, 2.568, 12.25], [0.87, 6.032, 4.585], [5.833, 7.668, 9.484], [5.542, 11.412, 7.168], [13.023, 6.013, 2.315], [0.939, 9.505, 13.261], [5.69, 3.357, 1.451], [8.759, 10.967, 4.892], [10.358, 13.684, 2.202], [6.679, 13.523, 13.723], [7.755, 4.917, 6.894], [13.729, 7.993, 7.342], [12.595, 12.241, 5.576], [9.489, 8.96, 8.225], [3.282, 4.559, 8.642], [3.746, 7.628, 1.945], [8.557, 2.966, 12.964], [7.026, 6.589, 3.758], [12.233, 2.186, 0.097], [8.95, 12.167, 10.946], [10.373, 7.752, 4.901], [0.71, 13.022, 1.654], [5.947, 9.059, 5.671], [1.172, 13.312, 11.636], [13.259, 5.44, 11.688], [9.721, 3.792, 3.237], [7.061, 6.256, 13.264], [10.522, 6.184, 0.687], [4.155, 3.762, 5.061], [9.703, 1.032, 6.398], [9.326, 5.496, 10.656], [2.12, 3.397, 1.357], [3.456, 13.205, 1.189], [3.113, 6.152, 12.183], [2.499, 13.889, 5.408], [11.214, 8.816, 12.094], [12.013, 9.951, 1.92], [4.566, 0.522, 8.571], [3.8, 7.461, 6.41], [13.212, 10.285, 9.043], [6.517, 0.618, 4.44], [5.255, 10.177, 12.753], [3.133, 10.198, 9.794], [1.539, 9.779, 3.949], [8.04, 9.634, 1.209], [12.508, 12.789, 12.342], [7.13, 1.228, 9.341], [12.012, 4.709, 7.219]]}}, "structure_relaxed_by_dft": {"cubic_cell_side_angstrom": 13.917, "positions_angstrom": {"Ge": [[9.306, 9.563, 10.874], [9.848, 8.206, 2.372], [6.549, 1.452, 12.04], [7.498, 12.456, 2.978], [1.143, 6.24, 10.039], [5.274, 5.095, 10.58], [11.655, 2.349, 7.833], [11.693, 6.98, 10.167], [2.111, 11.386, 8.02], [10.964, 11.63, 3.844], [11.138, 13.037, 9.834], [3.314, 8.456, 13.22], [7.111, 8.353, 11.725], [13.233, 3.661, 1.886], [6.266, 7.43, 1.436], [0.757, 1.545, 10.353], [12.825, 2.8, 11.563], [0.997, 8.785, 10.607], [0.889, 12.229, 4.02], [7.871, 1.725, 1.344], [2.042, 9.452, 6.293], [10.004, 5.285, 5.511], [4.072, 1.754, 3.058], [4.704, 12.719, 5.128], [3.142, 2.261, 10.086], [8.348, 6.65, 8.703], [10.872, 1.644, 4.188], [6.644, 3.965, 4.104], [2.678, 5.245, 3.165]], "Te": [[4.835, 11.108, 3.027], [13.401, 2.245, 4.158], [0.134, 1.322, 7.817], [10.56, 1.922, 10.19], [4.189, 2.543, 12.471], [0.738, 6.176, 4.502], [5.989, 7.563, 9.393], [5.401, 11.337, 7.217], [12.822, 6.292, 2.073], [1.01, 9.638, 13.14], [5.804, 3.496, 1.557], [8.724, 11.325, 5.145], [10.414, 13.721, 2.343], [6.769, 13.512, 0.008], [7.747, 4.897, 6.839], [13.877, 8.124, 7.181], [12.738, 12.412, 5.598], [9.579, 8.933, 8.301], [3.62, 4.271, 8.559], [3.693, 7.748, 1.834], [8.611, 2.768, 12.891], [7.018, 6.607, 3.758], [12.437, 1.841, 0.035], [8.9, 12.113, 11.103], [10.512, 7.772, 4.96], [0.771, 13.005, 1.572], [6.026, 9.078, 5.572], [1.08, 13.1, 11.427], [13.183, 5.404, 11.97], [9.79, 3.848, 3.262], [6.972, 6.131, 13.214], [10.36, 6.294, 0.664], [3.977, 3.848, 4.96], [9.892, 0.979, 6.508], [9.469, 5.556, 10.739], [1.879, 3.598, 1.312], [3.66, 12.967, 1.187], [3.097, 6.122, 11.993], [2.452, 0.05, 5.295], [11.483, 8.919, 12.099], [11.662, 10.059, 1.879], [4.278, 0.068, 9.157], [3.793, 7.489, 6.135], [13.501, 10.303, 8.905], [6.402, 0.688, 4.549], [5.357, 10.07, 12.753], [3.273, 9.661, 9.673], [1.362, 9.717, 3.757], [7.821, 9.544, 1.311], [12.354, 12.844, 12.232], [6.746, 1.245, 9.439], [11.992, 4.837, 7.152]]}}, "run_times": ["a learned potential's quench at 0.5 K/ps in LAMMPS, 4 melts to a run, 4 runs (400 atoms): 4,213 to 4,802 s each on 4 vCPUs (AMD EPYC, Intel Xeon).", "a learned potential's quench of 6 small cells in LAMMPS (80 atoms): 265 s on 4 vCPUs (Intel Xeon).", "r²SCAN-D3 relaxation, 6 runs (80 to 81 atoms): 140 to 714 s each on 16 vCPUs (AMD EPYC, Intel Xeon).", "r²SCAN-D3 single point, 6 runs (80 to 81 atoms): 11 to 51 s each on 16 vCPUs (AMD EPYC, Intel Xeon).", "HSE06 single point, 6 runs (80 to 81 atoms): 29 to 112 s each on 16 vCPUs (AMD EPYC, Intel Xeon)."]}